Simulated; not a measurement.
{"material": "C2/c Al₂Ge₂O₇(11-1) on I-42m Cu₂ZnGeS₄(103)", "family": "junctions of semiconductors and insulators", "design": {"substrate": "Cu2ZnGeS4", "film": "Al2Ge2O7", "fit": 1}, "method": "One abrupt interface between two stoichiometric slabs in vacuum, at 0 K, with the film strained to the substrate. Indices are on the axes of each space group's standard setting. Each crystal was relaxed beforehand in r²SCAN+rVV10 in VASP. The learned potential PET-MAD ranked its faces and endings, and with D3 chose the arrangement, and but for magnetic metals and some other magnets set the film's thinning and inner displacements and each slab's far face, which DFT holds as they are. r²SCAN+rVV10 in our DFT code (PAW, 480 eV, dipole correction) relaxed up to 6 Å on each side of the interface, and the same atoms of each slab alone, for up to three pairs of endings. The values are those of the pair with the highest work of separation less the cost of its two cuts, which is the potential's less what the bare slabs gain in DFT. Band edges are those of the unstrained bulk crystals in HSE06, plus any spin–orbit shift from r²SCAN in VASP, lined up by the atoms' potentials in each slab's middle, and followed to the interface along any field there.", "check_against_measurements": {"summary": "The valence offsets were compared with published measurements on 103 pairs, whatever face was measured, and the conduction offsets on 40, many of them derived from measured gaps. They were 0.91 and 0.93 eV off (root mean square). Half of the valence offsets were within 0.38 eV, but 19 missed by over 1 eV, and the worst by 3.9 eV. Sorted afterwards, those with a face that is said to be made neutral by a partly filled plane, or with a warning of a field, did no better than predicting no change, and those with a gap of over 6 eV were about 1.2 eV off. The work and the dipole are unchecked. About a fifth of the library was added after this comparison: most of its magnets, ordered alloys and semimetals, every crystal of over 24 atoms, and those with Pr, Nd or a noble gas.", "properties": {"valence offset": {"bar": "missed, with a mean error in a change of 0.92 eV, against a bar of 0.35 and 1.76 for predicting no change", "least_change_taken_as_resolved": "0.95 eV"}, "conduction offset": {"bar": "missed, with a mean error in a change of 0.70 eV, against a bar of 0.35 and 1.42 for predicting no change", "least_change_taken_as_resolved": "0.95 eV"}}}, "known_limit": "Our DFT code often warns that a k-mesh, which is shifted off Γ, lacks the crystal's symmetry. For 107 bulk crystals with that warning, the HSE06 gaps were within 0.1 eV of VASP's. Its effect on the slabs is untested.", "warnings": ["Nothing tests how far the two crystals would react in time, or whether this interface could be grown. Other faces, endings or oxygen contents can give very different values."], "caution": "Some of these results are doubtful; see the notes after them.", "substrate": {"formula": "Cu2ZnGeS4", "space_group": "I-42m", "lattice_lengths_A": [5.262, 5.262, 10.58], "face": "(103)", "cells_in_the_ending": 1, "outer_planes_before_relaxing": "Cu, S at 0.4 Å, Zn at 0.7 Å, S at 1.1 Å", "on_the_relaxed_bare_face": "each element's outermost atom lies at a depth of 0.0 Å for S, 0.5 Å for Cu, 0.9 Å for Zn and 1.9 Å for Ge", "hse06_gap_eV": 1.66, "r2scan_rvv10_gap_without_spin_orbit_coupling_eV": 0.8, "spin_orbit_coupling_included": true, "bare_ionisation_energy_eV": 5.76, "bare_electron_affinity_eV": 4.1}, "film": {"formula": "Al2Ge2O7", "space_group": "C2/c", "lattice_lengths_A": [7.105, 7.725, 9.703], "face": "(11-1)", "cells_in_the_ending": 1, "outer_planes_before_relaxing": "AlO₃, AlO at 0.7 Å, Ge₂ at 1.2 Å, O₃ at 1.8 Å", "on_the_relaxed_bare_face": "each element's outermost atom lies at a depth of 0.0 Å for O, 0.7 Å for Al and 0.9 Å for Ge", "note": "The lattice lengths are the unstrained crystal's, and the bare levels the strained film's.", "hse06_gap_eV": 5.66, "r2scan_rvv10_gap_without_spin_orbit_coupling_eV": 4.42, "spin_orbit_coupling_included": true, "bare_ionisation_energy_eV": 9.29, "bare_electron_affinity_eV": 3.63}, "fit": "1 cell of Al₂Ge₂O₇(11-1) on 1 of Cu₂ZnGeS₄(103), with [1-10] along [010], in 50.0 Å² and 152 atoms; the film is strained by +0.7% and −0.4% in the plane and −0.1% along its normal", "values": {"valence_offset_eV": -3.11, "conduction_offset_eV": 0.88, "work_of_separation_J_per_m2": 0.62, "shortest_distance_across_A": 2.05, "interface_dipole_eV": 0.42, "alignment": "straddling (type I), with the lower conduction edge in Cu₂ZnGeS₄ and the higher valence edge in Cu₂ZnGeS₄"}, "standard_errors": {}, "definitions": {"valence_offset_eV": "The film's valence edge less the substrate's.", "conduction_offset_eV": "The film's conduction edge less the substrate's.", "work_of_separation_J_per_m2": "The energy to part the interface into two relaxed slabs, with the film still strained.", "shortest_distance_across_A": "The shortest distance between an atom of the substrate and one of the film.", "interface_dipole_eV": "How far joining raises the film's levels against the substrate's, from where a common vacuum level puts them."}, "search": ["the learned potential PET-MAD, with D3's dispersion, relaxed 64 placings of 2 pairs of endings, and has a work of separation of 0.67 J/m² for this one", "Cu₂ZnGeS₄ ends, before relaxing and in one cell of its face, in Cu, S at 0.4 Å, Zn at 0.7 Å, S at 1.1 Å", "Al₂Ge₂O₇ ends, before relaxing and in one cell of its face, in AlO₃, AlO at 0.7 Å, Ge₂ at 1.2 Å, O₃ at 1.8 Å"], "other_endings": ["in the same DFT with Cu₂ZnGeS₄ ending in S, Ge at 0.4 Å, S at 0.8 Å, Cu at 1.1 Å, which ranks 0.10 J/m² behind: valence offset −2.82 eV, conduction offset +1.18 eV, dipole +0.56 eV and work of separation 0.51 J/m², with a bare ionisation energy of 5.91 eV for Cu₂ZnGeS₄ and O–Ge nearest across (its joined cell's furthest atom, of Cu, moved 0.52 Å; less sure, for a rearranged bare slab)"], "bonding": "shortest distance across 2.05 Å (O–Cu, the film's atom first); contacts within 1.17 times their covalent radii and 0.7 Å of both atoms' shortest: O–Cu 2.0 per nm² at 2.05 Å, O–Zn 2.0 per nm² at 2.11 Å, Al–S 2.0 per nm² at 2.31 Å", "structure": {"cell_A": [[5.262, 0.0, 0.0], [-2.631, 9.502, 0.0], [0.0, 0.0, 57.6]], "symbols": "S Ge S Cu S Zn S Cu S Ge S Cu S Zn S Cu S Ge S Cu S Zn S Cu S Ge S Cu S Zn S Cu S Ge S Cu S Zn S Cu S Ge S Cu S Zn S Cu S Ge S Cu S Zn S Cu S Ge S Cu S Zn S Cu O O O Al O Al Ge Ge O O O O O O Ge Ge Al O Al O O O O O O Al O Al Ge Ge O O O O O O Ge Ge Al O Al O O O O O O Al O Al Ge Ge O O O O O O Ge Ge Al O Al O O O O O O Al O Al Ge Ge O O O O O O Ge Ge Al O Al O O O", "substrate_atoms": 64, "positions_from_the_learned_potential_A": [[1.32, 7.01, 6.96], [2.19, 5.31, 7.89], [1.39, 3.36, 7.47], [2.31, 1.72, 8.6], [-1.47, 9.33, 8.37], [-0.07, 7.54, 8.74], [-1.3, 5.51, 9.17], [0.2, 3.74, 9.39], [4.06, 1.96, 9.9], [0.0, 0.08, 10.24], [1.33, 7.8, 10.66], [2.63, 5.96, 10.98], [1.29, 4.16, 11.37], [2.63, 2.27, 11.73], [1.27, 0.4, 12.09], [0.0, 8.12, 12.46], [-1.28, 6.27, 12.79], [0.0, 4.46, 13.19], [3.99, 2.66, 13.6], [0.0, 0.81, 13.93], [1.28, 8.52, 14.3], [2.63, 6.65, 14.66], [1.28, 4.78, 15.02], [2.63, 2.99, 15.39], [1.36, 1.14, 15.72], [0.0, 8.84, 16.12], [-1.28, 7.03, 16.53], [0.0, 5.18, 16.86], [3.91, 3.39, 17.23], [0.0, 1.52, 17.59], [1.28, 9.15, 17.95], [2.63, 7.36, 18.32], [1.36, 5.51, 18.65], [2.63, 3.7, 19.05], [1.36, 1.9, 19.46], [2.63, 0.05, 19.79], [-1.36, 7.77, 20.16], [0.0, 5.89, 20.52], [3.91, 4.02, 20.88], [0.0, 2.23, 21.25], [3.99, 0.38, 21.58], [2.63, 8.08, 21.98], [1.36, 6.27, 22.39], [2.63, 4.42, 22.72], [1.28, 2.63, 23.09], [2.63, 0.76, 23.45], [-1.36, 8.39, 23.81], [0.0, 6.6, 24.18], [-1.28, 4.75, 24.51], [-0.0, 2.93, 24.92], [3.96, 1.15, 25.35], [2.65, 8.84, 25.66], [1.29, 7.03, 25.97], [2.59, 5.14, 26.35], [1.32, 3.23, 26.72], [2.68, 1.47, 27.29], [-1.28, 9.13, 27.47], [-0.03, 7.28, 27.77], [-1.34, 5.48, 28.22], [-0.24, 3.58, 28.23], [4.02, 1.85, 29.08], [2.43, 9.35, 29.21], [0.97, 7.6, 29.66], [2.9, 6.58, 29.77], [1.42, 3.92, 50.64], [-0.88, 6.19, 50.6], [2.64, 8.64, 50.44], [0.31, 5.09, 50.02], [3.33, 1.62, 50.27], [4.65, 0.6, 49.72], [-1.72, 7.4, 49.61], [2.09, 2.65, 49.61], [0.7, 1.67, 49.01], [-0.31, 8.21, 48.92], [0.08, 4.72, 48.39], [2.53, 6.63, 48.39], [2.71, 3.41, 48.14], [4.38, 0.15, 47.98], [0.27, 8.86, 47.43], [4.15, 4.02, 47.41], [0.34, 1.17, 47.12], [1.91, 0.55, 46.74], [2.28, 6.46, 46.63], [-0.32, 2.73, 46.52], [3.74, 5.31, 46.29], [0.74, 7.53, 46.37], [1.18, 5.33, 45.64], [-1.88, 7.56, 45.62], [4.86, 0.62, 45.43], [-0.36, 6.41, 45.4], [2.68, 2.91, 45.08], [4.26, 2.24, 44.82], [-2.29, 8.85, 44.46], [1.63, 4.1, 44.45], [0.14, 3.31, 43.89], [-0.75, 9.44, 43.9], [-0.45, 6.18, 43.68], [1.94, 8.2, 43.26], [2.24, 4.94, 43.05], [3.99, 1.56, 43.05], [2.5, 0.78, 42.5], [-1.48, 5.54, 42.48], [-0.13, 2.64, 42.12], [1.45, 1.97, 41.87], [1.86, 7.97, 41.54], [-0.73, 4.26, 41.51], [3.37, 6.83, 41.35], [0.32, 9.07, 41.29], [0.75, 6.82, 40.65], [-2.29, 9.06, 40.59], [4.43, 2.13, 40.42], [-0.78, 7.92, 40.4], [2.25, 4.42, 40.07], [3.83, 3.75, 39.82], [-0.08, 0.85, 39.46], [1.21, 5.61, 39.44], [-0.28, 4.82, 38.88], [1.46, 1.45, 38.89], [-0.87, 7.68, 38.68], [4.15, 0.21, 38.26], [1.82, 6.44, 38.04], [3.57, 3.07, 38.05], [2.08, 2.29, 37.49], [-1.9, 7.05, 37.48], [-0.55, 4.15, 37.12], [1.03, 3.48, 36.86], [4.07, 0.01, 36.54], [-1.16, 5.75, 36.52], [-2.31, 8.35, 36.34], [2.52, 1.08, 36.27], [0.35, 8.36, 35.61], [-0.08, 1.06, 35.52], [4.06, 3.64, 35.38], [-1.2, 9.42, 35.36], [1.84, 5.9, 35.17], [3.39, 5.23, 34.83], [-0.31, 2.43, 34.45], [0.84, 7.09, 34.51], [-0.63, 6.27, 33.96], [1.24, 3.08, 34.0], [-1.34, 9.17, 33.62], [4.12, 1.97, 33.04], [1.4, 7.79, 33.01], [3.05, 4.75, 32.95], [1.69, 3.72, 32.42], [2.89, 8.51, 32.42], [-0.87, 5.73, 32.28], [0.43, 4.72, 31.73], [3.77, 1.64, 31.39], [-1.57, 7.17, 31.51], [4.96, 0.2, 31.24], [2.21, 2.5, 31.31]], "relaxed_positions_A": [[1.32, 7.01, 6.96], [2.19, 5.31, 7.89], [1.39, 3.36, 7.47], [2.31, 1.72, 8.6], [-1.47, 9.33, 8.37], [-0.07, 7.54, 8.74], [-1.3, 5.51, 9.17], [0.2, 3.74, 9.39], [4.06, 1.96, 9.9], [0.0, 0.08, 10.24], [1.33, 7.8, 10.66], [2.63, 5.96, 10.98], [1.29, 4.16, 11.37], [2.63, 2.27, 11.73], [1.27, 0.4, 12.09], [0.0, 8.12, 12.46], [-1.28, 6.27, 12.79], [0.0, 4.46, 13.19], [3.99, 2.66, 13.6], [0.0, 0.81, 13.93], [1.28, 8.52, 14.3], [2.63, 6.65, 14.66], [1.28, 4.78, 15.02], [2.63, 2.99, 15.39], [1.36, 1.14, 15.72], [0.0, 8.84, 16.12], [-1.28, 7.03, 16.53], [0.0, 5.18, 16.86], [3.91, 3.39, 17.23], [0.0, 1.52, 17.59], [1.28, 9.15, 17.95], [2.63, 7.36, 18.32], [1.36, 5.51, 18.65], [2.63, 3.7, 19.05], [1.36, 1.9, 19.46], [2.63, 0.05, 19.79], [-1.36, 7.77, 20.16], [0.0, 5.89, 20.52], [3.91, 4.02, 20.88], [0.0, 2.23, 21.25], [3.99, 0.38, 21.58], [2.63, 8.08, 21.98], [1.36, 6.27, 22.39], [2.63, 4.42, 22.72], [1.28, 2.63, 23.09], [2.63, 0.76, 23.45], [-1.36, 8.39, 23.81], [0.0, 6.6, 24.18], [-1.28, 4.75, 24.51], [-0.0, 2.93, 24.91], [3.95, 1.16, 25.35], [2.64, 8.84, 25.65], [1.29, 7.02, 25.98], [2.58, 5.12, 26.33], [1.31, 3.23, 26.73], [2.69, 1.48, 27.27], [-1.27, 9.14, 27.45], [-0.05, 7.28, 27.76], [-1.36, 5.5, 28.24], [-0.25, 3.62, 28.23], [4.05, 1.87, 29.09], [2.45, 9.36, 29.17], [0.93, 7.65, 29.68], [2.81, 6.58, 29.77], [1.43, 3.91, 50.63], [-0.87, 6.18, 50.59], [2.64, 8.63, 50.43], [0.31, 5.08, 50.01], [3.34, 1.62, 50.26], [4.66, 0.6, 49.71], [-1.71, 7.39, 49.6], [2.1, 2.64, 49.6], [0.71, 1.67, 49.0], [-0.3, 8.2, 48.92], [0.09, 4.71, 48.38], [2.54, 6.62, 48.38], [2.71, 3.4, 48.14], [4.39, 0.14, 47.98], [0.28, 8.85, 47.42], [4.16, 4.01, 47.4], [0.35, 1.16, 47.11], [1.92, 0.54, 46.73], [2.29, 6.45, 46.62], [-0.31, 2.72, 46.51], [3.74, 5.3, 46.28], [0.75, 7.52, 46.37], [1.18, 5.32, 45.64], [-1.87, 7.56, 45.61], [4.86, 0.62, 45.42], [-0.35, 6.4, 45.39], [2.68, 2.9, 45.07], [4.26, 2.23, 44.81], [-2.28, 8.84, 44.45], [1.63, 4.09, 44.44], [0.15, 3.31, 43.88], [-0.74, 9.44, 43.89], [-0.44, 6.17, 43.67], [1.95, 8.2, 43.25], [2.25, 4.93, 43.04], [4.0, 1.56, 43.05], [2.51, 0.77, 42.49], [-1.47, 5.53, 42.47], [-0.12, 2.64, 42.12], [1.46, 1.96, 41.86], [1.86, 7.96, 41.53], [-0.72, 4.25, 41.51], [3.37, 6.82, 41.34], [0.33, 9.07, 41.28], [0.76, 6.81, 40.65], [-2.29, 9.06, 40.58], [4.44, 2.13, 40.42], [-0.78, 7.91, 40.39], [2.26, 4.41, 40.06], [3.84, 3.74, 39.81], [-0.07, 0.85, 39.45], [1.21, 5.6, 39.43], [-0.28, 4.82, 38.88], [1.47, 1.44, 38.89], [-0.86, 7.68, 38.67], [4.16, 0.2, 38.25], [1.83, 6.44, 38.03], [3.57, 3.07, 38.04], [2.08, 2.28, 37.48], [-1.89, 7.04, 37.47], [-0.54, 4.14, 37.11], [1.03, 3.47, 36.86], [4.08, -0.0, 36.52], [-1.15, 5.75, 36.52], [-2.3, 8.35, 36.35], [2.53, 1.07, 36.27], [0.35, 8.35, 35.63], [-0.07, 1.05, 35.53], [4.06, 3.63, 35.38], [-1.19, 9.41, 35.35], [1.87, 5.91, 35.2], [3.4, 5.21, 34.81], [-0.31, 2.42, 34.44], [0.85, 7.08, 34.51], [-0.61, 6.25, 33.97], [1.25, 3.07, 34.0], [-1.32, 9.16, 33.62], [4.1, 1.95, 33.05], [1.41, 7.81, 33.04], [3.06, 4.74, 32.97], [1.7, 3.7, 32.41], [2.9, 8.51, 32.41], [-0.87, 5.73, 32.27], [0.44, 4.72, 31.75], [3.79, 1.62, 31.38], [-1.58, 7.16, 31.53], [4.97, 0.2, 31.25], [2.22, 2.49, 31.31]], "largest_force_eV_per_A": 0.049}, "notes_on_the_results": {"warnings": ["Alone, the slab of Al₂Ge₂O₇ has rearranged, moving an atom of Al by 1.3 Å. Its bare levels are that slab's, and the work is measured against it."]}, "run_times": ["structure search with the learned potential PET-MAD and D3 (152 atoms): 632 s on 16 vCPUs (AMD EPYC).", "r²SCAN+rVV10 potentials and edges of a bulk crystal in our DFT code, 2 runs (8 to 22 atoms): 6 to 7 s each on 16 vCPUs (AMD EPYC).", "HSE06 band edges of a bulk crystal in our DFT code (8 atoms): 18 s on 16 vCPUs (AMD EPYC).", "HSE06 band edges of a bulk crystal in our DFT code (22 atoms): 12 s on 60 vCPUs (AMD EPYC).", "r²SCAN+rVV10 relaxation of a slab in our DFT code, 5 runs (64 to 152 atoms): 55 to 537 s each on 16 vCPUs (AMD EPYC, Intel Xeon).", "r²SCAN+rVV10 single point of a slab in our DFT code, 5 runs (64 to 152 atoms): 21 to 195 s each on 16 vCPUs (AMD EPYC)."]}